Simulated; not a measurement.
{"material": "Fm-3m NiSi₂(110) on Pnma CaZrO₃(010)", "family": "metals on semiconductors and insulators", "design": {"substrate": "CaZrO3", "film": "NiSi2", "fit": 1}, "method": "One abrupt interface between two stoichiometric slabs in vacuum, at 0 K, with the film strained to the substrate. Indices are on the axes of each space group's standard setting. Each crystal was relaxed beforehand in r²SCAN+rVV10 in VASP. The learned potential PET-MAD ranked its faces and endings, and with D3 chose the arrangement, and but for magnetic metals and some other magnets set the film's thinning and inner displacements and each slab's far face, which DFT holds as they are. r²SCAN+rVV10 in our DFT code (PAW, 480 eV, dipole correction) relaxed up to 6 Å on each side of the interface, and the same atoms of each slab alone, for up to three pairs of endings. The values are those of the pair with the highest work of separation less the cost of its two cuts, which is the potential's less what the bare slabs gain in DFT. Band edges are those of the unstrained bulk crystals in HSE06, plus any spin–orbit shift from r²SCAN in VASP, lined up by the atoms' potentials in each slab's middle, and followed to the interface along any field there.", "check_against_measurements": {"summary": "The barriers were compared with published measurements on 249 pairs, whatever face was measured and with a pair's two barriers related by its measured gap, and were 0.45 eV off for electrons and 0.53 for holes (root mean square), with the largest misses on wide gaps. Their differences between two substrates under one metal beat predicting none, though for electrons only narrowly without the gaps of over 5 eV, but those between two metals on one substrate didn't: they were 0.44 eV off against 0.38, though 70% of those measured at 0.2 eV or more had the right sign. The works were compared with those of 62 pairs, mostly from liquid drops on ceramics or glass and then raised by 28% (the median by which the solid metals' calculated surface energies exceed their liquids' measured surface tensions), and were 0.76 J/m² too high on average, most of all on nitrides, SiC and diamond, and their differences were worse than predicting none (1.04 against 0.54 J/m²). The dipole is unchecked. Where two metals' barriers were calculated to differ by 0.65 eV or more, the measured difference was typically a third of that, so a ranking of metals is the calculation's, and may not hold in real contacts. The 25 electron barriers that were calculated at 0.6 eV or less, with 1.5 eV or more for holes, were 0.5 eV too low on average. About a fifth of the library was added after this comparison: most of its magnets, ordered alloys and semimetals, every crystal of over 24 atoms, and those with Pr, Nd or a noble gas. Eleven electron barriers with those metals, seven of them Cr's, were then 0.77 eV off, or 0.43 without Cr on BN, which was 2.2 eV too low. Three more were stopped unfinished.", "properties": {"electron barrier": {"bar": "missed, with an error in a change of substrate of 0.63 eV, against a bar of 0.40 and 1.31 for predicting no change", "least_change_taken_as_resolved": "0.65 eV"}, "hole barrier": {"bar": "missed, with an error in a change of substrate of 0.80 eV, against a bar of 0.40 and 1.71 for predicting no change", "least_change_taken_as_resolved": "0.8 eV"}}, "failed": {"a barrier's change between two metals on one substrate": "an error of 0.44 eV, against a bar of 0.40 and 0.38 for predicting no change", "work of separation": "an error in a change of 1.04 J/m², against a bar of 0.45 and 0.54 for predicting no change"}}, "known_limit": "Against measurements of liquid metals on crystals with a gap, this method's works of separation did worse than predicting no change. They are those of ideal, clean faces, and can be many times the measured ones, above all on diamond, SiC and nitrides.", "warnings": ["Nothing tests how far the two crystals would react in time, or whether this interface could be grown. Other faces, endings or oxygen contents can give very different values."], "substrate": {"formula": "CaZrO3", "space_group": "Pnma", "lattice_lengths_A": [5.766, 7.999, 5.572], "face": "(010)", "cells_in_the_ending": 1, "outer_planes_before_relaxing": "O₂, Zr₂ at 0.5 Å, O₂ at 0.9 Å, Ca₂O₂ at 2.5 Å", "on_the_relaxed_bare_face": "each element's outermost atom lies at a depth of 0.0 Å for O, 0.4 Å for Zr and 2.2 Å for Ca", "hse06_gap_eV": 5.63, "r2scan_rvv10_gap_without_spin_orbit_coupling_eV": 4.57, "spin_orbit_coupling_included": true, "bare_ionisation_energy_eV": 7.04, "bare_electron_affinity_eV": 1.41}, "film": {"formula": "NiSi2", "space_group": "Fm-3m", "lattice_lengths_A": [5.375, 5.375, 5.375], "face": "(110)", "cells_in_the_ending": 1, "outer_planes_before_relaxing": "NiSi₂, NiSi₂ at 1.9 Å", "on_the_relaxed_bare_face": "each element's outermost atom lies at a depth of 0.0 Å for Si and 0.1 Å for Ni", "note": "The lattice lengths are the unstrained crystal's, and the bare levels the strained film's.", "bare_work_function_eV": 4.82}, "fit": "3 cells of NiSi₂(110) on 2 of CaZrO₃(010), with [001] along [001], in 64.3 Å² and 163 atoms; the film is strained by +3.7% and +1.1% in the plane and −1.5% along its normal", "values": {"electron_barrier_eV": 2.08, "hole_barrier_eV": 3.56, "work_of_separation_J_per_m2": 1.2, "shortest_distance_across_A": 1.69, "interface_dipole_eV": 1.34}, "standard_errors": {}, "definitions": {"electron_barrier_eV": "The substrate's conduction edge less the Fermi level.", "hole_barrier_eV": "The Fermi level less the substrate's valence edge.", "work_of_separation_J_per_m2": "The energy to part the interface into two relaxed slabs, with the film still strained.", "shortest_distance_across_A": "The shortest distance between an atom of the substrate and one of the film.", "interface_dipole_eV": "How far joining raises the film's levels against the substrate's, from where a common vacuum level puts them."}, "search": ["the learned potential PET-MAD, with D3's dispersion, relaxed 32 placings of 2 pairs of endings, and has a work of separation of 1.33 J/m² for this one", "CaZrO₃ ends, before relaxing and in one cell of its face, in O₂, Zr₂ at 0.5 Å, O₂ at 0.9 Å, Ca₂O₂ at 2.5 Å", "NiSi₂ ends, before relaxing and in one cell of its face, in NiSi₂, NiSi₂ at 1.9 Å"], "other_endings": ["in the same DFT with CaZrO₃ ending in Ca₂O₂, O₂ at 1.5 Å, Zr₂ at 2.0 Å, O₂ at 2.5 Å, which ranks 0.30 J/m² behind: electron barrier 1.67 eV, hole barrier 3.96 eV, dipole +2.93 eV and work of separation 0.91 J/m², with a bare ionisation energy of 5.85 eV for CaZrO₃ and Si–O nearest across (its joined cell's furthest atom, of Si, moved 0.77 Å)"], "bonding": "shortest distance across 1.69 Å (Si–O, the film's atom first); contacts within 1.17 times their covalent radii and 0.7 Å of both atoms' shortest: Si–O 3.1 per nm² at 1.69 Å, Si–Zr 6.2 per nm² at 2.80–3.24 Å, Ni–Zr 4.7 per nm² at 2.85–3.39 Å", "structure": {"cell_A": [[5.572, 0.0, 0.0], [0.0, 11.531, 0.0], [0.0, 0.0, 44.8]], "symbols": "Ca Ca O O O O Zr Zr O O Ca Ca O O O O Zr Zr O O Ca Ca O O O O Zr Zr O O Ca Ca O O O O Zr Zr O O Ca Ca O O O O Zr Zr O O Ca Ca O O O O Zr Zr O O Ca Ca O O O O Zr Zr O O Ca Ca O O O O Zr Zr O O Ca Ca O O O O Zr Zr O O Ca Ca O O O O Zr Zr O O Ni Si Si Ni Si Si Ni Si Si Ni Si Si Ni Si Si Ni Si Si Ni Si Si Ni Si Si Ni Si Si Ni Si Si Ni Si Si Ni Si Si Ni Si Si Ni Si Si Ni Si Si Ni Si Si Ni Si Si Ni Si Si Ni Si Si Ni Si Si Ni Si Si", "substrate_atoms": 100, "positions_from_the_learned_potential_A": [[2.93, 0.35, 6.76], [5.43, 3.23, 6.76], [3.32, 2.58, 6.58], [5.04, 5.46, 6.58], [1.05, 1.76, 8.1], [1.74, 4.64, 8.09], [0.02, 0.01, 8.51], [2.77, 2.89, 8.51], [4.54, 3.95, 8.93], [3.82, 1.06, 8.94], [2.84, 5.46, 10.56], [5.51, 2.58, 10.56], [2.19, 3.13, 10.55], [0.6, 0.25, 10.55], [3.88, 1.15, 12.08], [4.48, 4.03, 12.08], [2.79, 2.88, 12.54], [0.0, 0.0, 12.54], [1.69, 4.61, 12.99], [1.1, 1.73, 12.99], [2.71, 0.3, 14.54], [0.08, 3.18, 14.54], [3.38, 2.64, 14.54], [4.97, 5.53, 14.54], [1.1, 1.73, 16.08], [1.69, 4.61, 16.08], [0.0, 0.0, 16.54], [2.79, 2.88, 16.54], [4.48, 4.03, 16.99], [3.88, 1.15, 16.99], [2.86, 5.46, 18.54], [5.5, 2.58, 18.54], [2.19, 3.12, 18.54], [0.6, 0.24, 18.54], [3.89, 1.16, 20.09], [4.46, 4.06, 20.08], [2.78, 2.86, 20.52], [0.02, 11.51, 20.53], [1.64, 4.6, 20.95], [1.1, 1.74, 20.94], [2.76, 0.27, 22.56], [0.08, 3.14, 22.49], [3.38, 2.82, 22.52], [4.94, 5.51, 22.66], [1.18, 1.61, 23.91], [1.61, 4.47, 23.92], [5.53, 0.02, 24.5], [2.73, 2.78, 24.5], [4.5, 3.93, 25.25], [3.86, 1.14, 24.54], [2.93, 6.11, 6.76], [5.43, 8.99, 6.76], [3.32, 8.35, 6.58], [5.04, 11.22, 6.58], [1.05, 7.53, 8.1], [1.74, 10.41, 8.09], [0.02, 5.78, 8.51], [2.77, 8.66, 8.51], [4.54, 9.71, 8.93], [3.82, 6.83, 8.94], [2.84, 11.23, 10.56], [5.51, 8.34, 10.56], [2.19, 8.9, 10.55], [0.6, 6.01, 10.55], [3.88, 6.92, 12.08], [4.48, 9.8, 12.08], [2.79, 8.65, 12.54], [0.0, 5.77, 12.54], [1.69, 10.38, 12.99], [1.1, 7.5, 12.99], [2.71, 6.07, 14.54], [0.08, 8.95, 14.54], [3.38, 8.41, 14.54], [4.97, 11.29, 14.54], [1.1, 7.5, 16.08], [1.69, 10.38, 16.08], [0.0, 5.77, 16.54], [2.79, 8.65, 16.54], [4.48, 9.8, 16.99], [3.88, 6.92, 16.99], [2.86, 11.23, 18.54], [5.5, 8.35, 18.54], [2.19, 8.89, 18.54], [0.6, 6.0, 18.54], [3.85, 6.88, 20.1], [4.48, 9.77, 20.09], [2.78, 8.64, 20.54], [5.57, 5.77, 20.52], [1.73, 10.39, 20.96], [1.06, 7.5, 20.97], [2.71, 5.99, 22.44], [0.05, 8.94, 22.58], [3.39, 8.29, 22.55], [5.03, 11.33, 22.48], [1.31, 7.3, 23.9], [1.61, 10.24, 23.93], [0.2, 5.78, 24.52], [2.8, 8.76, 24.5], [4.48, 9.78, 24.58], [4.3, 7.18, 25.39], [0.63, 9.47, 38.1], [2.09, 11.39, 38.22], [4.73, 11.39, 38.22], [3.41, 11.38, 36.21], [4.77, 9.46, 36.36], [2.06, 9.46, 36.36], [0.63, 9.46, 34.46], [1.98, 11.38, 34.45], [4.85, 11.38, 34.45], [3.42, 11.38, 32.6], [4.79, 9.46, 32.6], [2.04, 9.46, 32.6], [0.62, 9.44, 30.75], [1.94, 11.38, 30.8], [4.86, 11.38, 30.78], [3.37, 11.39, 29.07], [4.75, 9.5, 28.88], [2.02, 9.48, 28.88], [0.61, 9.54, 27.15], [2.11, 11.37, 27.05], [4.68, 11.4, 27.19], [0.63, 1.79, 38.1], [2.09, 3.71, 38.22], [4.73, 3.71, 38.22], [3.41, 3.7, 36.21], [4.77, 1.78, 36.36], [2.06, 1.78, 36.36], [0.63, 1.77, 34.46], [1.98, 3.7, 34.45], [4.85, 3.69, 34.45], [3.42, 3.69, 32.6], [4.79, 1.77, 32.6], [2.04, 1.77, 32.6], [0.63, 1.79, 30.76], [2.02, 3.69, 30.72], [4.83, 3.7, 30.72], [3.46, 3.66, 28.84], [4.77, 1.74, 28.88], [2.04, 1.77, 28.88], [0.64, 1.69, 27.14], [1.87, 3.66, 27.09], [4.96, 3.72, 26.86], [0.63, 5.63, 38.1], [2.09, 7.55, 38.22], [4.73, 7.55, 38.22], [3.41, 7.54, 36.21], [4.77, 5.62, 36.36], [2.06, 5.62, 36.36], [0.63, 5.62, 34.46], [1.98, 7.54, 34.45], [4.85, 7.54, 34.45], [3.42, 7.54, 32.6], [4.79, 5.61, 32.6], [2.04, 5.61, 32.6], [0.64, 5.62, 30.75], [2.01, 7.54, 30.72], [4.82, 7.53, 30.71], [3.42, 7.58, 28.83], [4.72, 5.62, 28.88], [2.14, 5.61, 28.9], [0.68, 5.61, 27.27], [1.82, 7.59, 27.04], [4.88, 7.47, 26.95]], "relaxed_positions_A": [[2.93, 0.35, 6.76], [5.43, 3.23, 6.76], [3.32, 2.58, 6.58], [5.04, 5.46, 6.58], [1.05, 1.76, 8.1], [1.74, 4.64, 8.09], [0.02, 0.01, 8.51], [2.77, 2.89, 8.51], [4.54, 3.95, 8.93], [3.82, 1.06, 8.94], [2.84, 5.46, 10.56], [5.51, 2.58, 10.56], [2.19, 3.13, 10.55], [0.6, 0.25, 10.55], [3.88, 1.15, 12.08], [4.48, 4.03, 12.08], [2.79, 2.88, 12.54], [0.0, 0.0, 12.54], [1.69, 4.61, 12.99], [1.1, 1.73, 12.99], [2.71, 0.3, 14.54], [0.08, 3.18, 14.54], [3.38, 2.64, 14.54], [4.97, 5.53, 14.54], [1.1, 1.73, 16.08], [1.69, 4.61, 16.08], [0.0, 0.0, 16.54], [2.79, 2.88, 16.54], [4.48, 4.03, 16.99], [3.88, 1.15, 16.99], [2.86, 5.46, 18.54], [5.5, 2.58, 18.54], [2.19, 3.12, 18.54], [0.6, 0.24, 18.54], [3.9, 1.16, 20.09], [4.45, 4.06, 20.06], [2.79, 2.87, 20.52], [0.03, 11.51, 20.54], [1.63, 4.59, 20.95], [1.12, 1.73, 20.96], [2.77, 0.28, 22.57], [0.11, 3.12, 22.51], [3.38, 2.85, 22.52], [4.93, 5.52, 22.66], [1.21, 1.62, 23.95], [1.59, 4.48, 23.94], [5.56, 0.01, 24.53], [2.76, 2.81, 24.5], [4.47, 3.98, 25.32], [3.91, 1.18, 24.54], [2.93, 6.11, 6.76], [5.43, 8.99, 6.76], [3.32, 8.35, 6.58], [5.04, 11.22, 6.58], [1.05, 7.53, 8.1], [1.74, 10.41, 8.09], [0.02, 5.78, 8.51], [2.77, 8.66, 8.51], [4.54, 9.71, 8.93], [3.82, 6.83, 8.94], [2.84, 11.23, 10.56], [5.51, 8.34, 10.56], [2.19, 8.9, 10.55], [0.6, 6.01, 10.55], [3.88, 6.92, 12.08], [4.48, 9.8, 12.08], [2.79, 8.65, 12.54], [0.0, 5.77, 12.54], [1.69, 10.38, 12.99], [1.1, 7.5, 12.99], [2.71, 6.07, 14.54], [0.08, 8.95, 14.54], [3.38, 8.41, 14.54], [4.97, 11.29, 14.54], [1.1, 7.5, 16.08], [1.69, 10.38, 16.08], [0.0, 5.77, 16.54], [2.79, 8.65, 16.54], [4.48, 9.8, 16.99], [3.88, 6.92, 16.99], [2.86, 11.23, 18.54], [5.5, 8.35, 18.54], [2.19, 8.89, 18.54], [0.6, 6.0, 18.54], [3.86, 6.89, 20.08], [4.49, 9.77, 20.09], [2.79, 8.64, 20.54], [5.56, 5.77, 20.53], [1.74, 10.38, 20.96], [1.08, 7.49, 20.98], [2.68, 5.98, 22.44], [0.08, 8.94, 22.59], [3.41, 8.27, 22.54], [5.05, 11.33, 22.49], [1.32, 7.29, 23.94], [1.64, 10.23, 23.93], [0.17, 5.78, 24.52], [2.84, 8.75, 24.47], [4.52, 9.76, 24.55], [4.29, 7.19, 25.43], [0.59, 9.52, 38.12], [2.06, 11.44, 38.24], [4.69, 11.44, 38.24], [3.38, 11.43, 36.23], [4.73, 9.51, 36.38], [2.02, 9.51, 36.39], [0.59, 9.51, 34.48], [1.94, 11.43, 34.47], [4.81, 11.43, 34.47], [3.38, 11.43, 32.62], [4.75, 9.51, 32.62], [2.01, 9.51, 32.62], [0.59, 9.5, 30.78], [1.94, 11.42, 30.8], [4.8, 11.43, 30.8], [3.35, 11.43, 29.04], [4.71, 9.52, 28.91], [2.01, 9.51, 28.91], [0.55, 9.52, 27.19], [1.95, 11.42, 27.1], [4.76, 11.44, 27.21], [0.59, 1.83, 38.12], [2.06, 3.75, 38.24], [4.69, 3.75, 38.24], [3.38, 3.75, 36.23], [4.73, 1.82, 36.38], [2.02, 1.83, 36.39], [0.59, 1.82, 34.48], [1.94, 3.74, 34.47], [4.81, 3.74, 34.47], [3.38, 3.74, 32.62], [4.75, 1.82, 32.62], [2.01, 1.82, 32.62], [0.59, 1.82, 30.79], [1.99, 3.74, 30.74], [4.81, 3.74, 30.75], [3.45, 3.71, 28.87], [4.73, 1.8, 28.91], [2.04, 1.82, 28.93], [0.59, 1.79, 27.21], [1.84, 3.71, 27.13], [4.95, 3.79, 26.93], [0.59, 5.68, 38.12], [2.06, 7.6, 38.24], [4.69, 7.6, 38.24], [3.38, 7.59, 36.23], [4.73, 5.67, 36.38], [2.02, 5.67, 36.39], [0.59, 5.66, 34.48], [1.94, 7.59, 34.47], [4.81, 7.59, 34.47], [3.38, 7.58, 32.62], [4.75, 5.66, 32.62], [2.01, 5.66, 32.62], [0.59, 5.66, 30.76], [1.97, 7.59, 30.74], [4.8, 7.59, 30.74], [3.4, 7.61, 28.87], [4.69, 5.67, 28.87], [2.13, 5.65, 28.96], [0.67, 5.66, 27.32], [1.8, 7.62, 27.09], [4.88, 7.49, 26.98]], "largest_force_eV_per_A": 0.077}, "run_times": ["structure search with the learned potential PET-MAD and D3 (163 atoms): 407 s on 16 vCPUs (AMD EPYC).", "r²SCAN+rVV10 potentials and edges of a bulk crystal in our DFT code (20 atoms): 6 s on 16 vCPUs (AMD EPYC).", "HSE06 band edges of a bulk crystal in our DFT code (20 atoms): 22 s on 60 vCPUs (AMD EPYC).", "r²SCAN+rVV10 relaxation of a slab in our DFT code, 5 runs (63 to 163 atoms): 73 to 612 s each on 16 vCPUs (AMD EPYC, Intel Xeon).", "r²SCAN+rVV10 single point of a slab in our DFT code, 5 runs (63 to 163 atoms): 121 to 589 s each on 16 vCPUs (Intel Xeon)."]}